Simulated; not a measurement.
{"property": "how strain changes a point defect's energies", "host": "β-Ga2O3", "formula": "Ga2O3", "defect": "a vacancy of O paired with a vacancy of O", "symbol": "v_O–v_O", "method": "Plane-wave PAW DFT, in a supercell of 170 sites with one k-point away from Γ, Gaussian smearing of 0.01 eV and no symmetry, at 0 K and without vibrations, dispersion or spin–orbit coupling. Each charge starts from its own lowest site, structure and spin, which a search of many sites, rebonded shapes and random moves had found in r²SCAN and HSE06, without strain and with an older build. HSE06 relaxed the atoms to 0.005 eV/Å without strain, and to 0.01 at each strain of the series. DD-r²SCAN and r²SCAN each moved the atoms again, without strain. Each method has its own lattice and elastic constants, and its cutoff's middle is 510 eV in HSE06, 570 eV in DD-r²SCAN and 570 eV in r²SCAN. DD-r²SCAN is a dielectric-dependent global hybrid on r²SCAN, whose 26.5% of exact exchange is the inverse of r²SCAN's optical permittivity. G₀W₀ gives only the slope of the host's gap, on r²SCAN's orbitals and lattice and among 4×2×2 k-points, and warned that its gap or screening isn't converged. Each relaxed cell was searched for lower electronic states. A strained one starts from the unstrained structure and magnetic order, so another form may come lower under strain. Dipoles come from the stress less the perfect supercell's, averaged over the defect's own symmetry. Charged formation energies have Kumagai and Oba's correction, with r²SCAN's static permittivity and its slope in the strain. Their dipoles take the band edge's own slope, in place of the program's estimated offset.", "known_error": "Against measurements, and as a share of their mean size, HSE06 missed the volumes of 12 dopants in Si, Ge, GaAs and diamond by 20% on average, the pressure shifts of 16 levels in Si, Ge, GaAs and InP by 19%, and the traceless dipoles of 6 defects in Si and diamond by 26%, with every clear sign right. Most of those levels' shifts are largely the band's own. No other host was checked, and so no oxide or nitride.", "definitions": "Strain and stress are positive in tension. The conventional cell's a lies along x and its b in the plane of x and y, and tensors are listed as xx, yy, zz, yz, xz and xy. The elastic dipole is minus the formation energy's slope in the strain, with the atoms' chemical potentials fixed. The relaxation volume is that energy's slope in the pressure, where 1 Å³ is 6.24 meV/GPa. It's the crystal's change of volume at a fixed number of sites. An atom's listed neighbours are only its nearest, and may leave out bonds that are over about a tenth longer. So these volumes and the series leave out the new site that a vacancy's atom may take elsewhere, which its formation volume and enthalpy would include. A charged defect's values depend on where its electrons go, and have the Fermi level tied to the valence band's top unless they name the conduction band. Where a strain splits either edge, dipoles and slopes take its mean, while the series takes the highest valence state and the lowest conduction one. Under biaxial strain the crystal is a film on the named plane with a free face, and under uniaxial stress a bar along the named direction with free sides, both by linear elasticity. The values hold only for the printed form and its copies under the host's symmetry. Any form on an unlike site or along an unlike bond wasn't strained, though it can lie close in energy and have slopes of the other sign.", "notes": ["By the search it can also take the charge +4, at which it wasn't strained."], "host_crystal": {"space_group": "C2/m", "a_b_c_Å": {"HSE06": [12.279, 3.042, 5.808], "DD-r²SCAN": [12.163, 3.017, 5.77], "r²SCAN": [12.256, 3.04, 5.809]}, "β_in_HSE06_degrees": 103.8, "volume_per_atom_Å3": {"HSE06": 10.53, "DD-r²SCAN": 10.28, "r²SCAN": 10.51}, "bulk_modulus_GPa": {"HSE06": 181, "DD-r²SCAN": 197, "r²SCAN": 181}, "elastic_constants_in_HSE06_GPa": {"C11": 246, "C12": 127, "C13": 135, "C15": -19, "C22": 357, "C23": 81, "C25": 14, "C33": 358, "C35": 8, "C44": 52, "C46": 18, "C55": 76, "C66": 99}, "band_gap_eV": {"HSE06": 4.19, "DD-r²SCAN": 5.74, "r²SCAN": 3.02}, "gap_under_pressure_meV_per_GPa": {"HSE06": 46.3, "DD-r²SCAN": 44.7, "r²SCAN": 45.0, "G₀W₀": 53.8}, "dipole_to_add_per_unit_charge_for_the_conduction_band_in_HSE06_eV": [8.4, 7.8, 9.0, 0.0, -0.6, 0.0]}, "states": [{"charge": 2, "net_spin_μB": 0, "structure_in_HSE06": {"point_group_within_0.1_Å": "1", "in_words": "A site of O, which in the perfect crystal has 3 neighbours at a mean 1.91 Å, is empty, with 3 Ga at 2.23 to 2.37 Å from its middle. A site of O, which in the perfect crystal has 3 neighbours at a mean 1.87 Å, is empty, with 1 Ga at 1.40 Å, 1 Ga at 1.71 Å and 1 Ga at 2.19 Å from its middle. The host's other largest moves are Ga by 0.63 Å and Ga by 0.31 Å.", "nearest_atoms_Å": ["Ga 0.06 -0.39 -1.21", "Ga 0.30 2.08 -0.70", "Ga -2.89 0.77 -1.38", "Ga 0.30 -2.46 2.41", "Ga 0.32 0.94 2.43"]}, "elastic_dipole_eV": {"HSE06": [1.0, -6.0, 4.7, 0.6, 1.5, -0.2], "DD-r²SCAN": [0.8, -6.2, 4.6, 0.6, 1.8, -0.3], "r²SCAN": [0.0, -6.5, 4.2, 0.6, 1.2, -0.2]}, "relaxation_volume_Å3": {"HSE06": 0.0, "DD-r²SCAN": -0.1, "r²SCAN": -0.6}, "relaxation_volume_with_the_Fermi_level_at_the_conduction_band_Å3": {"HSE06": 14.9, "DD-r²SCAN": 14.2, "r²SCAN": 13.8}, "slopes_of_the_formation_energy": {"meV_per_%_of_biaxial_strain": {"(0 0 1)": {"HSE06": 76, "DD-r²SCAN": 80, "r²SCAN": 89}}, "meV_per_%_of_strain_under_uniaxial_stress": {"[1 0 0]": {"HSE06": -18, "DD-r²SCAN": -17, "r²SCAN": -10}}}}, {"charge": 0, "net_spin_μB": 0, "structure_in_HSE06": {"point_group_within_0.1_Å": "2/m", "in_words": "A site of O, which in the perfect crystal has 3 neighbours at a mean 1.87 Å, is empty, with 2 Ga at 1.57 Å and 1 Ga at 2.14 Å from its middle. A second has the same distances.", "nearest_atoms_Å": ["Ga 1.32 1.25 -1.19", "Ga -1.31 -1.25 1.20", "Ga -1.31 1.26 1.20", "Ga 1.32 -1.26 -1.19", "Ga -1.70 0.00 -1.82", "Ga 1.71 0.00 1.82"]}, "elastic_dipole_eV": {"HSE06": [1.6, -19.9, -1.8, 0.0, 1.4, 0.0], "DD-r²SCAN": [0.7, -21.1, -2.6, 0.0, 1.5, 0.0], "r²SCAN": [0.6, -20.0, -2.3, 0.0, 1.3, 0.0]}, "relaxation_volume_Å3": {"HSE06": -4.9, "DD-r²SCAN": -5.2, "r²SCAN": -5.3}, "slopes_of_the_formation_energy": {"meV_per_%_of_biaxial_strain": {"(0 0 1)": {"HSE06": 171, "DD-r²SCAN": 186, "r²SCAN": 177}}, "meV_per_%_of_strain_under_uniaxial_stress": {"[1 0 0]": {"HSE06": -85, "DD-r²SCAN": -82, "r²SCAN": -77}}}}], "levels": [{"transition": "(+2/0)", "notes": ["These charges' lowest forms are different centres, on unlike sites, along unlike axes or with their parts exchanged. So this level and its shifts hold only if the defect can move from one to the other."], "above_the_valence_band_eV": {"HSE06": 2.96, "DD-r²SCAN": 3.67, "r²SCAN": 2.02}, "growth_of_its_distance_from_the_valence_band_meV_per_GPa": {"HSE06": -15, "DD-r²SCAN": -16, "r²SCAN": -15}, "growth_of_its_distance_from_the_conduction_band_meV_per_GPa": {"HSE06": 62, "DD-r²SCAN": 61, "r²SCAN": 60}}], "agreement_of_the_methods": "Each of the defect's volumes and slopes has 3 methods. Of the 8 that aren't close to zero, they agree on every sign, and their range is a median 8% of the largest size. They agree on the order of the charges' volumes.", "series_in_HSE06": {"hydrostatic_pressure": {"volume_change_%": [-1.5, 0.0, 1.5], "pressure_GPa": [2.8, 0.0, -2.63], "band_gap_eV": [4.316, 4.19, 4.065], "charge_+2": {"change_in_formation_energy_meV": [-6, 0, -10], "the_same_at_the_conduction_band_meV": [245, 0, -260], "mean_distance_from_an_empty_site_of_O_to_its_neighbours_Å": [2.008, 2.022, 2.037]}, "charge_0": {"change_in_formation_energy_meV": [-94, 0, 71], "mean_distance_from_an_empty_site_of_O_to_its_neighbours_Å": [1.737, 1.759, 1.781]}, "(+2/0)_between_different_centres_above_the_valence_band_eV": [2.914, 2.958, 2.998]}, "biaxial_strain_on_(0 0 1)": {"strain_%": [-2.0, -1.0, 0.0, 1.0, 2.0], "stress_GPa": [-7.17, -3.62, 0.0, 3.62, 7.17], "volume_change_per_unit_strain": 1.39, "band_gap_eV": [4.386, 4.293, 4.19, 4.038, 3.861], "rise_of_the_valence_top_beyond_its_mean_slope_meV": [-2, -1, 0, 41, 98], "charge_+2": {"change_in_formation_energy_meV": [-203, -90, 0, 143, 287], "the_same_at_the_conduction_band_meV": [188, 116, 0, -161, -371], "mean_distance_from_an_empty_site_of_O_to_its_neighbours_Å": [2.005, 2.013, 2.022, 2.032, 2.044]}, "charge_0": {"change_in_formation_energy_meV": [-374, -180, 0, 159, 291], "mean_distance_from_an_empty_site_of_O_to_its_neighbours_Å": [1.711, 1.735, 1.759, 1.784, 1.81]}, "(+2/0)_between_different_centres_above_the_valence_band_eV": [2.872, 2.912, 2.958, 2.966, 2.96]}, "uniaxial_stress_along_[1 0 0]": {"strain_%": [-1.0, 0.0, 1.0], "stress_GPa": [-1.6, 0.0, 1.59], "volume_change_per_unit_strain": 0.39, "band_gap_eV": [4.221, 4.19, 4.157], "charge_+2": {"change_in_formation_energy_meV": [12, 0, -21], "the_same_at_the_conduction_band_meV": [74, 0, -87], "mean_distance_from_an_empty_site_of_O_to_its_neighbours_Å": [2.018, 2.022, 2.026]}, "charge_0": {"change_in_formation_energy_meV": [78, 0, -91], "mean_distance_from_an_empty_site_of_O_to_its_neighbours_Å": [1.741, 1.759, 1.776]}, "(+2/0)_between_different_centres_above_the_valence_band_eV": [2.99, 2.958, 2.922]}}, "run_times": ["HSE06 relaxation and search for lower states of the perfect supercell, in the DFT code (170 atoms): 29 s on one H200.", "HSE06 relaxation and search for lower states, in the DFT code, 2 runs (168 atoms): 29 to 34 s each on one H200.", "HSE06 relaxations and searches for lower states under strain of the perfect supercell, in the DFT code, 2 runs (170 atoms): 53 to 57 s each on one H200.", "HSE06 relaxations and searches for lower states under strain of the perfect supercell, in the DFT code (170 atoms): 91 s on one H100.", "HSE06 relaxations and searches for lower states under strain, in the DFT code, 2 runs (168 atoms): 175 to 182 s each on one H200.", "DD-r²SCAN relaxation and search for lower states of the perfect supercell, in the DFT code (170 atoms): 42 s on one H200.", "DD-r²SCAN relaxation and search for lower states, in the DFT code, 2 runs (168 atoms): 40 to 45 s each on one H200.", "r²SCAN relaxation and search for lower states of the perfect supercell, in the DFT code (170 atoms): 139 s on 8 vCPUs (AMD EPYC).", "r²SCAN relaxation and search for lower states, in the DFT code, 2 runs (168 atoms): 215 to 232 s each on 8 vCPUs (AMD EPYC)."]}